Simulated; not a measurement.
{"material": "P-3m1 HfS₂(0001) on R-3m SnSb₂Te₄(0001)", "family": "junctions of semiconductors and insulators", "design": {"substrate": "SnSb2Te4", "film": "HfS2", "fit": 1}, "method": "One abrupt interface between two stoichiometric slabs in vacuum, at 0 K, with the film strained to the substrate. Indices are on the axes of each space group's standard setting. Each crystal was relaxed beforehand in r²SCAN+rVV10 in VASP. The learned potential PET-MAD ranked its faces and endings, and with D3 chose the arrangement, and but for magnetic metals and some other magnets set the film's thinning and inner displacements and each slab's far face, which DFT holds as they are. r²SCAN+rVV10 in our DFT code (PAW, 480 eV, dipole correction) relaxed up to 6 Å on each side of the interface, and the same atoms of each slab alone, for up to three pairs of endings. The values are those of the pair with the highest work of separation less the cost of its two cuts, which is the potential's less what the bare slabs gain in DFT. Band edges are those of the unstrained bulk crystals in HSE06, plus any spin–orbit shift from r²SCAN in VASP, lined up by the atoms' potentials in each slab's middle, and followed to the interface along any field there.", "check_against_measurements": {"summary": "The valence offsets were compared with published measurements on 103 pairs, whatever face was measured, and the conduction offsets on 40, many of them derived from measured gaps. They were 0.91 and 0.93 eV off (root mean square). Half of the valence offsets were within 0.38 eV, but 19 missed by over 1 eV, and the worst by 3.9 eV. Sorted afterwards, those with a face that is said to be made neutral by a partly filled plane, or with a warning of a field, did no better than predicting no change, and those with a gap of over 6 eV were about 1.2 eV off. The work and the dipole are unchecked. About a fifth of the library was added after this comparison: most of its magnets, ordered alloys and semimetals, every crystal of over 24 atoms, and those with Pr, Nd or a noble gas.", "properties": {"valence offset": {"bar": "missed, with a mean error in a change of 0.92 eV, against a bar of 0.35 and 1.76 for predicting no change", "least_change_taken_as_resolved": "0.95 eV"}, "conduction offset": {"bar": "missed, with a mean error in a change of 0.70 eV, against a bar of 0.35 and 1.42 for predicting no change", "least_change_taken_as_resolved": "0.95 eV"}}}, "known_limit": "Our DFT code often warns that a k-mesh, which is shifted off Γ, lacks the crystal's symmetry. For 107 bulk crystals with that warning, the HSE06 gaps were within 0.1 eV of VASP's. Its effect on the slabs is untested.", "warnings": ["Spin–orbit coupling may close or invert SnSb₂Te₄'s gap, which these edges don't allow for, so they may be out by a few tenths of an eV.", "Nothing tests how far the two crystals would react in time, or whether this interface could be grown. Other faces, endings or oxygen contents can give very different values."], "caution": "Some of these results are doubtful; see the notes after them.", "substrate": {"formula": "SnSb2Te4", "space_group": "R-3m", "lattice_lengths_A": [4.333, 4.333, 42.31], "face": "(0001)", "cells_in_the_ending": 1, "outer_planes_before_relaxing": "Te, Sb at 1.7 Å", "on_the_relaxed_bare_face": "each element's outermost atom lies at a depth of 0.0 Å for Te, 1.7 Å for Sb and 5.5 Å for Sn", "hse06_gap_eV": 0.22, "r2scan_rvv10_gap_without_spin_orbit_coupling_eV": 0.43, "spin_orbit_coupling_included": true, "bare_ionisation_energy_eV": 4.77, "bare_electron_affinity_eV": 4.56}, "film": {"formula": "HfS2", "space_group": "P-3m1", "lattice_lengths_A": [3.63, 3.63, 5.885], "face": "(0001)", "cells_in_the_ending": 1, "outer_planes_before_relaxing": "S, Hf at 1.4 Å, S at 2.9 Å", "on_the_relaxed_bare_face": "each element's outermost atom lies at a depth of 0.0 Å for S and 1.4 Å for Hf", "note": "The lattice lengths are the unstrained crystal's, and the bare levels the strained film's.", "hse06_gap_eV": 1.85, "r2scan_rvv10_gap_without_spin_orbit_coupling_eV": 1.33, "spin_orbit_coupling_included": true, "bare_ionisation_energy_eV": 6.94, "bare_electron_affinity_eV": 5.1}, "fit": "4 cells of HfS₂(0001) on 3 of SnSb₂Te₄(0001), with [2-1-10] along [10-10], in 48.8 Å² and 90 atoms; the film is strained by +3.4% and +3.4% in the plane and −2.2% along its normal", "values": {"valence_offset_eV": -1.91, "conduction_offset_eV": -0.29, "work_of_separation_J_per_m2": 0.23, "shortest_distance_across_A": 3.57, "interface_dipole_eV": 0.26, "alignment": "a broken gap (type III), with the lower conduction edge in HfS₂ and the higher valence edge in SnSb₂Te₄"}, "standard_errors": {"valence_offset_eV": 0.2, "conduction_offset_eV": 0.2, "interface_dipole_eV": 0.2}, "definitions": {"valence_offset_eV": "The film's valence edge less the substrate's.", "conduction_offset_eV": "The film's conduction edge less the substrate's.", "work_of_separation_J_per_m2": "The energy to part the interface into two relaxed slabs, with the film still strained.", "shortest_distance_across_A": "The shortest distance between an atom of the substrate and one of the film.", "interface_dipole_eV": "How far joining raises the film's levels against the substrate's, from where a common vacuum level puts them.", "standard_errors": "Rough allowances for tied endings, a field in a slab, charge in r²SCAN's bands or a semimetal's gap on the k-mesh. They aren't statistical, and leave out the method's own error."}, "search": ["the learned potential PET-MAD, with D3's dispersion, relaxed 32 placings, and has a work of separation of 0.27 J/m² for this one", "SnSb₂Te₄ ends, before relaxing and in one cell of its face, in Te, Sb at 1.7 Å", "HfS₂ ends, before relaxing and in one cell of its face, in S, Hf at 1.4 Å, S at 2.9 Å"], "other_endings": [], "bonding": "shortest distance across 3.57 Å (S–Te, the film's atom first); contacts within 1.17 times their covalent radii and 0.7 Å of both atoms' shortest: none", "structure": {"cell_A": [[0.0, 7.505, 0.0], [-6.499, -3.752, 0.0], [0.0, 0.0, 64.0]], "symbols": "Te Sb Te Sn Te Sb Te Te Sb Te Sn Te Sb Te Te Sb Te Sn Te Sb Te Te Sb Te Sn Te Sb Te Te Sb Te Sn Te Sb Te Te Sb Te Sn Te Sb Te S Hf S S Hf S S Hf S S Hf S S Hf S S Hf S S Hf S S Hf S S Hf S S Hf S S Hf S S Hf S S Hf S S Hf S S Hf S S Hf S", "substrate_atoms": 42, "positions_from_the_learned_potential_A": [[-2.16, 1.25, 7.72], [-4.33, 0.01, 9.39], [-4.33, 2.5, 11.37], [-2.17, 1.25, 13.24], [-4.33, 0.0, 15.12], [-4.33, 2.5, 17.1], [-2.17, 1.25, 18.76], [-4.33, 0.0, 21.83], [-4.33, 2.5, 23.49], [-2.17, 1.25, 25.47], [-4.33, -0.0, 27.35], [-4.35, 2.51, 29.19], [-2.17, 1.25, 31.19], [-2.16, 3.72, 32.86], [-4.33, -2.5, 7.72], [-6.5, -3.75, 9.39], [-0.0, 2.5, 11.37], [-4.33, 5.0, 13.24], [-6.5, 3.75, 15.12], [-0.0, 2.5, 17.1], [-4.33, 5.0, 18.76], [-6.5, 3.75, 21.83], [-6.5, -1.25, 23.49], [-4.33, 5.0, 25.47], [0.0, 0.0, 27.35], [-6.49, -1.24, 29.19], [-4.33, 5.0, 31.21], [-4.31, 0.02, 32.86], [-6.5, 1.25, 7.72], [-2.16, 3.76, 9.39], [-2.17, -1.25, 11.37], [-6.5, 1.25, 13.24], [-2.17, 3.75, 15.12], [-2.17, 6.25, 17.1], [-0.0, 5.0, 18.76], [-2.17, 3.75, 21.83], [-2.17, 6.25, 23.49], [-0.0, 5.0, 25.47], [-2.17, 3.75, 27.35], [-2.17, 6.24, 29.19], [-0.0, 5.0, 31.21], [-0.04, 0.02, 32.85], [-1.3, -0.41, 56.28], [-3.47, -0.42, 54.9], [-2.38, 1.46, 53.53], [-1.3, -0.42, 50.52], [-3.46, -0.42, 49.14], [-2.38, 1.46, 47.76], [-1.3, -0.42, 44.76], [-3.46, -0.42, 43.38], [-2.38, 1.46, 42.0], [-1.3, -0.42, 39.0], [-3.46, -0.42, 37.63], [-2.37, 1.45, 36.23], [-1.3, 3.34, 56.28], [-3.47, 3.33, 54.9], [-2.38, 5.21, 53.53], [-1.3, 3.33, 50.52], [-3.46, 3.33, 49.14], [-2.38, 5.21, 47.76], [-1.3, 3.33, 44.76], [-3.46, 3.33, 43.38], [-2.38, 5.21, 42.0], [-1.29, 3.33, 39.0], [-3.45, 3.32, 37.64], [-2.37, 5.22, 36.24], [-4.55, -2.29, 56.28], [-0.22, 1.46, 54.9], [-5.63, -0.41, 53.53], [-4.55, -2.29, 50.52], [-0.22, 1.46, 49.14], [-5.63, -0.42, 47.76], [-4.55, -2.29, 44.76], [-0.22, 1.46, 43.38], [-5.63, -0.42, 42.0], [-4.54, -2.3, 38.99], [-0.2, 1.46, 37.64], [-5.64, -0.43, 36.25], [-4.55, 1.46, 56.28], [-0.22, 5.21, 54.9], [-5.63, 3.34, 53.53], [-4.55, 1.46, 50.52], [-0.22, 5.21, 49.14], [-5.63, 3.33, 47.76], [-4.55, 1.46, 44.76], [-0.22, 5.21, 43.38], [-5.63, 3.33, 42.0], [-4.54, 1.45, 39.0], [-0.21, 5.21, 37.64], [-5.61, 3.32, 36.26]], "relaxed_positions_A": [[-2.16, 1.25, 7.72], [-4.33, 0.01, 9.39], [-4.33, 2.5, 11.37], [-2.17, 1.25, 13.24], [-4.33, 0.0, 15.12], [-4.33, 2.5, 17.1], [-2.17, 1.25, 18.76], [-4.33, 0.0, 21.83], [-4.33, 2.5, 23.49], [-2.17, 1.25, 25.47], [-4.33, 0.0, 27.35], [-4.35, 2.51, 29.23], [-2.17, 1.25, 31.19], [-2.17, 3.72, 32.86], [-4.33, -2.5, 7.72], [-6.5, -3.75, 9.39], [-0.0, 2.5, 11.37], [-4.33, 5.0, 13.24], [-6.5, 3.75, 15.12], [0.0, 2.5, 17.1], [-4.33, 5.0, 18.76], [-6.5, 3.75, 21.83], [-6.5, -1.25, 23.49], [-4.33, 5.0, 25.47], [0.0, 0.0, 27.35], [-6.49, -1.25, 29.23], [-4.33, 5.0, 31.21], [-4.31, 0.02, 32.86], [-6.5, 1.25, 7.72], [-2.16, 3.76, 9.39], [-2.17, -1.25, 11.37], [-6.5, 1.25, 13.24], [-2.17, 3.75, 15.12], [-2.17, 6.25, 17.1], [0.0, 5.0, 18.76], [-2.17, 3.75, 21.83], [-2.17, 6.25, 23.49], [0.0, 5.0, 25.47], [-2.17, 3.75, 27.35], [-2.17, 6.24, 29.23], [-0.01, 5.0, 31.21], [-0.04, 0.01, 32.85], [-1.29, -0.42, 56.31], [-3.46, -0.42, 54.94], [-2.38, 1.46, 53.56], [-1.29, -0.42, 50.55], [-3.46, -0.42, 49.17], [-2.38, 1.46, 47.8], [-1.29, -0.42, 44.8], [-3.46, -0.42, 43.42], [-2.38, 1.46, 42.04], [-1.29, -0.43, 39.02], [-3.45, -0.43, 37.63], [-2.37, 1.45, 36.24], [-1.29, 3.34, 56.31], [-3.46, 3.33, 54.94], [-2.38, 5.21, 53.56], [-1.29, 3.33, 50.55], [-3.46, 3.33, 49.17], [-2.38, 5.21, 47.8], [-1.29, 3.33, 44.8], [-3.46, 3.33, 43.42], [-2.38, 5.21, 42.04], [-1.29, 3.32, 39.03], [-3.45, 3.32, 37.64], [-2.37, 5.21, 36.25], [-4.54, -2.29, 56.31], [-0.21, 1.46, 54.94], [-5.63, -0.42, 53.56], [-4.54, -2.3, 50.55], [-0.21, 1.46, 49.17], [-5.63, -0.42, 47.8], [-4.54, -2.3, 44.8], [-0.21, 1.46, 43.42], [-5.63, -0.42, 42.04], [-4.53, -2.3, 39.02], [-0.2, 1.45, 37.64], [-5.63, -0.43, 36.26], [-4.54, 1.46, 56.31], [-0.21, 5.21, 54.94], [-5.63, 3.34, 53.56], [-4.54, 1.46, 50.55], [-0.21, 5.21, 49.17], [-5.63, 3.33, 47.8], [-4.54, 1.46, 44.8], [-0.21, 5.21, 43.42], [-5.63, 3.33, 42.04], [-4.53, 1.45, 39.02], [-0.21, 5.2, 37.64], [-5.61, 3.32, 36.27]], "largest_force_eV_per_A": 0.03}, "notes_on_the_results": {"warnings": ["In the slab of HfS₂, the elements' potentials have shifted from the bulk's by amounts that differ by 0.32 eV, and their mean places its edges.", "In r²SCAN's narrower gaps the two crystals' bands overlap, so charge that passes between them may make the offsets too small."]}, "run_times": ["structure search with the learned potential PET-MAD and D3 (90 atoms): 122 s on 16 vCPUs (AMD EPYC).", "r²SCAN+rVV10 potentials and edges of a bulk crystal in our DFT code, 2 runs (3 to 7 atoms): 5 to 6 s each on 16 vCPUs (AMD EPYC).", "HSE06 band edges of a bulk crystal in our DFT code, 2 runs (3 to 7 atoms): 8 to 11 s each on 16 vCPUs (AMD EPYC).", "r²SCAN+rVV10 relaxation of a slab in our DFT code, 3 runs (42 to 90 atoms): 52 to 733 s each on 16 vCPUs (AMD EPYC, Intel Xeon).", "r²SCAN+rVV10 single point of a slab in our DFT code, 3 runs (42 to 90 atoms): 21 to 454 s each on 16 vCPUs (AMD EPYC, Intel Xeon)."]}